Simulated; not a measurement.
{"series": "Paramagnetic defects on a site of Al in α-Al₂O₃, at the charge +3", "what_changes": "what is there (a small v is a vacancy)", "about": "These values are gathered from the members' own records, and the series may have further members that aren't given here. A pair of members is compared in the methods that have both. The methods disagree on it if two put it in opposite orders, each by more than any stated margin, and it's otherwise too close to tell if one is within that margin. Signs are counted likewise. A percentage is null where the mean size is within the margin. Agreement between methods doesn't show that they're right.", "quantities": [{"quantity": "the principal hyperfine coupling of ²⁷Al, for the shell and along the axis where it's largest in HSE06, in MHz", "methods_and_checks": ["These are calculated by DFT in VASP, in HSE06, a dielectric-dependent PBE0, r²SCAN and PBEsol, all at HSE06's static structure, with no spin–orbit coupling. Even in the hybrids, a small isotropic part can be off by tens of per cent or more for that reason, as each record's tests on radicals show. Each cell has one k-point. For the same spin density a coupling goes as 1/S. Against measured couplings, HSE06's median error in size was 7% for nuclei other than transition-metal guests' own, which passed our check, and 39% for those, which missed it: d³ and d⁵ ions were too small, and the d⁷ and d⁸ ions of Co, Ni and Cu too large."], "members": [{"member": "C_Al, S = 1", "HSE06": -15.2, "DD-PBE0": -15.8, "r²SCAN": -13.3, "PBEsol": -11.0}, {"member": "Ir_Al, S = 3/2", "note": "the PAW file's error in its metal's a is large", "HSE06": 3.95, "DD-PBE0": 3.84, "r²SCAN": 4.3, "PBEsol": 5.35}, {"member": "Os_Al, S = 1", "note": "the PAW file's error in its metal's a is large", "HSE06": 10.4, "DD-PBE0": 9.99, "r²SCAN": 11.0, "PBEsol": 12.4}, {"member": "Tc_Al, S = 1/2", "HSE06": 20.9, "DD-PBE0": 19.9, "r²SCAN": 22.9, "PBEsol": 26.6}, {"member": "v_Al, S = 2", "note": "another state is close; perhaps not the lowest state", "HSE06": -9.67, "DD-PBE0": -9.96, "r²SCAN": -9.09, "PBEsol": -8.0}], "agreement": {"margin": 1.0, "all methods": {"on_each_member's_sign": {"agree": 5, "disagree": 0}, "on_each_pair's_order": {"agree": 10, "disagree": 0}}, "DD-PBE0 against HSE06": {"on_each_member's_sign": {"agree": 5, "disagree": 0}, "on_each_pair's_order": {"agree": 10, "disagree": 0}, "mean_difference": -0.482, "mean_absolute_difference_as_percent_of_the_mean_size": 4.0, "mean_absolute_difference_in_changes_between_members_as_percent_of_their_mean_size": 2.3}, "r²SCAN against HSE06": {"on_each_member's_sign": {"agree": 5, "disagree": 0}, "on_each_pair's_order": {"agree": 10, "disagree": 0}, "mean_difference": 1.09, "mean_absolute_difference_as_percent_of_the_mean_size": 9.0, "mean_absolute_difference_in_changes_between_members_as_percent_of_their_mean_size": 5.0}, "PBEsol against HSE06": {"on_each_member's_sign": {"agree": 5, "disagree": 0}, "on_each_pair's_order": {"agree": 10, "disagree": 0}, "mean_difference": 2.99, "mean_absolute_difference_as_percent_of_the_mean_size": 24.9, "mean_absolute_difference_in_changes_between_members_as_percent_of_their_mean_size": 12.1}}}, {"quantity": "the principal hyperfine coupling of ¹⁷O, for the shell and along the axis where it's largest in HSE06, in MHz", "methods_and_checks": ["These are calculated by DFT in VASP, in HSE06, a dielectric-dependent PBE0, r²SCAN and PBEsol, all at HSE06's static structure, with no spin–orbit coupling. Even in the hybrids, a small isotropic part can be off by tens of per cent or more for that reason, as each record's tests on radicals show. Each cell has one k-point. For the same spin density a coupling goes as 1/S. Against measured couplings, HSE06's median error in size was 7% for nuclei other than transition-metal guests' own, which passed our check, and 39% for those, which missed it: d³ and d⁵ ions were too small, and the d⁷ and d⁸ ions of Co, Ni and Cu too large."], "members": [{"member": "C_Al, S = 1", "HSE06": -142.0, "DD-PBE0": -152.0, "r²SCAN": -147.0, "PBEsol": -95.8}, {"member": "Ir_Al, S = 3/2", "note": "the PAW file's error in its metal's a is large", "HSE06": -25.3, "DD-PBE0": -27.1, "r²SCAN": -27.8, "PBEsol": -17.8}, {"member": "Os_Al, S = 1", "note": "the PAW file's error in its metal's a is large", "HSE06": -25.1, "DD-PBE0": -26.0, "r²SCAN": -27.4, "PBEsol": -20.5}, {"member": "Tc_Al, S = 1/2", "HSE06": -44.8, "DD-PBE0": -46.0, "r²SCAN": -48.4, "PBEsol": -38.3}, {"member": "v_Al, S = 2", "note": "another state is close; perhaps not the lowest state", "HSE06": -74.3, "DD-PBE0": -78.4, "r²SCAN": -79.3, "PBEsol": -52.1}], "agreement": {"margin": 1.0, "all methods": {"on_each_member's_sign": {"agree": 5, "disagree": 0}, "on_each_pair's_order": {"agree": 9, "disagree": 1}}, "DD-PBE0 against HSE06": {"on_each_member's_sign": {"agree": 5, "disagree": 0}, "on_each_pair's_order": {"agree": 9, "disagree": 0, "too_close_to_tell": 1}, "mean_difference": -3.6, "mean_absolute_difference_as_percent_of_the_mean_size": 5.8, "mean_absolute_difference_in_changes_between_members_as_percent_of_their_mean_size": 7.5}, "r²SCAN against HSE06": {"on_each_member's_sign": {"agree": 5, "disagree": 0}, "on_each_pair's_order": {"agree": 9, "disagree": 0, "too_close_to_tell": 1}, "mean_difference": -3.68, "mean_absolute_difference_as_percent_of_the_mean_size": 5.9, "mean_absolute_difference_in_changes_between_members_as_percent_of_their_mean_size": 2.8}, "PBEsol against HSE06": {"on_each_member's_sign": {"agree": 5, "disagree": 0}, "on_each_pair's_order": {"agree": 9, "disagree": 0, "too_close_to_tell": 1}, "mean_difference": 17.4, "mean_absolute_difference_as_percent_of_the_mean_size": 27.9, "mean_absolute_difference_in_changes_between_members_as_percent_of_their_mean_size": 35.0}}}]}